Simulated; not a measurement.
{"subject": "Segregation of Ta to the Σ5 (310)[001] symmetric tilt boundary of W (bcc)", "series": ["Guests at the Σ5 (310)[001] symmetric tilt boundary of W (bcc), in which the guest changes", "Ta at the grain boundaries of W (bcc), in which the boundary changes", "Ta at the Σ5 (310)[001] symmetric tilt boundary of bcc metals, in which the host changes"], "method": "Plane-wave PAW r²SCAN, at a cutoff of 330 eV, with no spin–orbit coupling, zero-point energy or entropy. The periodic cell has 130 sites and one guest for every 0.79 nm² of the boundary, 9.4 Å from its images. Its size is fixed, and its second boundary, whose atoms are held, is 13.3 Å away. The learned potential PET-MAD proposed forms at the boundary from 19 starts. r²SCAN relaxed 4 of those forms, mostly the likeliest to be lowest. The perfect crystal, in a cell of 128 sites, was searched likewise. The starts had the guest both on sites and in holes, and an atom that it replaces goes to the perfect crystal. A guest beside a vacancy wasn't tried, and a large one may lie lower there. Relaxations ran to 0.015 eV/Å, looser than the program's default, on 5 k-points with a Gaussian smearing of 0.25 eV. Each energy is a single point on 26 k-points, at a smearing of 0.15 eV, with a search for lower electronic states, extrapolated to no smearing. In those the program solves a few k-points and interpolates to the rest, which isn't its default, and the search's trials take a coarser mesh. The other cells' meshes are about as dense. The other methods are such single points on r²SCAN's lowest structures, scaled to their own volume of W: PBEsol (330 eV, lengths × 0.9952) and RPBE (330 eV, lengths × 1.0091). Neighbours are an element's atoms up to 1.25 times as far as its nearest. A segregation energy is a form's energy less that of the guest's lowest form in the perfect crystal, so a negative one means that the boundary binds it. Whether the guest would dissolve or precipitate isn't tested.", "known_errors": "In our tests on 14 cases in metals, twice the area moved the lowest segregation energy by 0.04 eV on average (6% of the mean size, and at most 0.20 eV), and the change in the work of separation by 0.05 eV on average (5% of the mean size, and at most 0.39 eV). Harder searches on other potentials found a form over 0.05 eV lower, in the bulk or at the boundary, in none of 40 random cases, and on the faces in 1 of 40.", "lab_check": "This sort missed its lab check, of segregation energies in metals. Differences between guests' enthalpies in one metal were off by 0.43 eV, or 139% of their measured size. The median of three of our higher-energy boundaries stood for a polycrystal. Ours is the lowest site's energy at 0 K, while a measurement is made hot, and averages over many sites.", "clean_boundary": {"method": "r²SCAN", "crystal": "bcc", "sigma": 5, "disorientation_deg": 36.87, "energy_J_m2": 2.387, "excess_volume_A": 0.31, "work_of_separation_J_m2": 5.77, "roomiest_hole_radius_A": 2.23, "roomiest_hole_radius_in_the_bulk_A": 1.77, "repeat_in_coincidence_cells": 1, "found_by": "A search of 2,115 trials on interatomic potentials, ranked by the learned PET-MAD, varied the grains' slide, the boundary's number of atoms and its repeat, at the crystal's composition. r²SCAN relaxed the lowest candidates, and this is the lowest of those that ended soundly, or the simplest that ties with it."}, "in_the_perfect_crystal": [{"form": "in place of W", "r²SCAN": {"site_without_the_guest": {"neighbours": "14 W at a mean 2.92 Å", "Voronoi_volume_A3": 15.9}, "guest_to_neighbours_A": {"W": [2.76, 2.76, 2.76, 2.76, 2.76, 2.76, 2.76, 2.76, 3.17, 3.17, 3.17, 3.17, 3.17, 3.17]}, "guest_Voronoi_volume_A3": 16.2, "largest_move_of_the_host_A": 0.02, "guest_Bader_charge_e": 0.81}}], "at_the_boundary": [{"form": "in place of W, on the plane (the roomiest site)", "such_places_per_nm2": 6.3, "r²SCAN": {"site_without_the_guest": {"neighbours": "14 W at a mean 3.03 Å", "Voronoi_volume_A3": 18.0}, "guest_to_neighbours_A": {"W": [2.71, 2.71, 2.74, 2.74, 3.02, 3.02, 3.11, 3.11, 3.17, 3.18, 3.2, 3.2, 3.36, 3.36]}, "guest_Voronoi_volume_A3": 18.4, "largest_move_of_the_host_A": 0.04, "guest_Bader_charge_e": 0.82, "segregation_energy_eV": -0.12}}, {"form": "in place of W, 3.2 Å from the plane (the tightest site)", "such_places_per_nm2": 12.6, "r²SCAN": {"site_without_the_guest": {"neighbours": "13 W at a mean 2.90 Å", "Voronoi_volume_A3": 15.9}, "guest_to_neighbours_A": {"W": [2.68, 2.75, 2.75, 2.76, 2.76, 2.77, 2.78, 2.78, 3.16, 3.17, 3.17, 3.17, 3.19, 3.33]}, "guest_Voronoi_volume_A3": 16.1, "largest_move_of_the_host_A": 0.04, "guest_Bader_charge_e": 0.79, "segregation_energy_eV": 0.09}}, {"form": "in place of W, 1.2 Å from the plane", "such_places_per_nm2": 12.6, "r²SCAN": {"site_without_the_guest": {"neighbours": "11 W at a mean 2.89 Å", "Voronoi_volume_A3": 16.9}, "guest_to_neighbours_A": {"W": [2.59, 2.7, 2.7, 2.71, 2.79, 2.81, 3.11, 3.15, 3.16, 3.18, 3.2, 3.21]}, "guest_Voronoi_volume_A3": 17.4, "largest_move_of_the_host_A": 0.06, "guest_Bader_charge_e": 0.77, "segregation_energy_eV": 0.11}}, {"form": "in place of W, 2.1 Å from the plane", "such_places_per_nm2": 12.6, "r²SCAN": {"site_without_the_guest": {"neighbours": "13 W at a mean 2.92 Å", "Voronoi_volume_A3": 16.5}, "guest_to_neighbours_A": {"W": [2.71, 2.71, 2.76, 2.76, 2.78, 2.79, 2.81, 3.02, 3.15, 3.17, 3.17, 3.2, 3.21]}, "guest_Voronoi_volume_A3": 16.9, "largest_move_of_the_host_A": 0.06, "guest_Bader_charge_e": 0.72, "segregation_energy_eV": 0.12}}], "lowest_form": {"segregation_energy_eV": {"r²SCAN": -0.12, "PBEsol": -0.12, "RPBE": -0.12}, "agreement": "The methods agree on the sign. In r²SCAN, PBEsol and RPBE the boundary binds the guest. They span 0.00 eV, or 0% of the largest."}, "cohesion": {"method": "The cell is parted at the weakest cut that was found for the clean boundary (others may be as weak) by 13 Å of vacuum, with a dipole correction, and relaxed. The change in the work of separation is the guest's energy on the faces less that in its lowest form at the boundary (Rice and Wang's measure), so a positive one strengthens it and a negative one embrittles it. This is ideal brittle parting, with no plasticity, and it matters only as far as the guest gathers there. r²SCAN relaxed 3 of the potential's forms on the faces.", "lab_check": "This sort passed its lab check, of the sign of a guest's effect on cohesion in metals. Most of those measurements are loose, and the size of the change is unchecked.", "with_the_guest_in_its_lowest_form_on_or_just_under_either_face": {"form": "in place of W, in the outermost plane of a face", "r²SCAN": {"site_without_the_guest": {"neighbours": "8 W at a mean 2.87 Å"}, "guest_to_neighbours_A": {"W": [2.68, 2.68, 2.7, 2.71, 3.07, 3.17, 3.17, 3.18]}, "largest_move_of_the_host_A": 0.04, "guest_Bader_charge_e": 0.47, "change_in_work_function_eV": -0.05, "segregation_energy_eV": -0.36}, "change_in_work_of_separation_eV_per_guest": {"r²SCAN": -0.24, "PBEsol": -0.23, "RPBE": -0.19}, "at_this_coverage": {"r²SCAN": {"J_m2": -0.05, "percent_of_the_clean_work": -0.8}}, "agreement": "The methods agree on the sign. In r²SCAN, PBEsol and RPBE it lowers the work of separation of the boundary. They span 0.05 eV, or 21% of the largest."}, "with_the_guest_left_where_that_cut_finds_it": "the same form"}, "structure": {"about": "The lowest form at the boundary, relaxed in r²SCAN, in Å, from the guest outwards. The boundary is normal to z.", "cell": [[7.922, 5.011, 0.0], [-7.922, 5.011, 0.0], [0.0, 0.0, 26.677]], "atoms": "Ta 0.00 0.00 0.00; W 1.30 0.92 2.19; W -1.30 0.92 -2.19; W 1.24 -2.10 1.24; W -1.24 -2.10 -1.24; W 1.89 0.92 -2.17; W -1.89 0.93 2.17; W 1.95 -2.08 -1.23; W -1.95 -2.08 1.23; W 3.17 -0.05 0.00; W -3.18 -0.05 0.00; W -0.37 2.92 1.24; W 0.36 2.92 -1.24; W 0.30 -1.07 -3.17; W -0.30 -1.07 3.17; W 2.79 2.92 1.23; W -2.80 2.92 -1.23; W 2.87 -1.07 3.17; W -2.87 -1.07 -3.17; W 0.31 1.92 -4.19; W -0.31 1.93 4.19; W -0.30 -4.09 2.15; W 0.30 -4.09 -2.15; W 3.47 -1.07 -3.17; W -3.47 -1.07 3.17; W 4.39 -2.08 1.23; W -4.39 -2.08 -1.23; W 4.46 0.92 2.15; W -4.46 0.92 -2.15; W -1.28 3.95 -3.17; W 1.28 3.95 3.17; W -1.28 -0.08 -5.18; W 1.28 -0.08 5.18; W -1.28 -3.09 -4.18; W 1.28 -3.09 4.18; W -2.86 1.92 -4.18; W 2.86 1.92 4.18; W 1.89 -0.08 -5.17; W -1.89 -0.08 5.17; W 1.89 -3.09 -4.18; W -1.89 -3.09 4.18; W 5.05 0.92 -2.15; W -5.05 0.92 2.15; W 3.47 1.92 -4.18; W -3.47 1.92 4.18; W 6.34 -0.05 0.00; W -6.34 -0.05 0.00; W 0.31 -2.08 -6.17; W -0.30 -2.08 6.17; W 4.45 -0.08 5.17; W -4.45 -0.08 -5.17; W 6.04 -1.06 3.17; W -6.04 -1.06 -3.17; W -1.28 2.93 -6.17; W 1.28 2.93 6.17; W 1.89 2.93 -6.17; W -1.89 2.93 6.17; W -2.86 -2.08 -6.17; W 2.86 -2.08 6.17; W 5.06 -0.08 -5.17; W -5.06 -0.08 5.17; W 0.31 0.93 -7.18; W -0.31 0.93 7.18; W 3.47 -2.08 -6.17; W -3.47 -2.08 6.17; W -2.86 0.93 -7.18; W 2.86 0.93 7.18; W 3.47 0.93 -7.18; W -3.47 0.93 7.18; W -1.28 -1.08 -8.18; W 1.28 -1.08 8.18; W -1.28 -4.09 -7.18; W 1.28 -4.09 7.18; W 1.89 -1.08 -8.18; W -1.89 -1.08 8.18; W 0.30 3.94 -8.18; W -0.31 3.93 8.18; W 7.62 -0.07 5.17; W -7.62 -0.07 -5.17; W 4.45 -1.08 8.18; W -4.45 -1.08 -8.18; W -6.03 0.93 -7.18; W 6.03 0.93 7.18; W -1.28 1.94 -9.16; W 1.28 1.94 9.17; W 1.89 1.94 -9.16; W -1.89 1.94 9.17; W 0.31 -3.07 -9.16; W -0.31 -3.08 9.17; W 5.06 -1.08 -8.18; W -5.06 -1.08 8.18; W -2.86 -3.07 -9.16; W 2.86 -3.07 9.17; W 0.31 -0.08 -10.18; W -0.31 -0.09 10.18; W -4.45 1.94 -9.17; W 4.45 1.94 9.17; W -2.86 -0.08 -10.18; W 2.86 -0.09 10.18; W 3.47 -0.08 -10.18; W -3.47 -0.08 10.18; W -1.29 -2.07 -11.19; W 1.28 -2.07 11.19; W 1.88 -2.07 -11.19; W -1.88 -2.07 11.19; W 0.30 2.94 -11.19; W -0.30 2.94 11.19; W -6.03 -0.08 -10.18; W 6.03 -0.09 10.18; W -2.87 2.94 -11.19; W 2.87 2.94 11.19; W 6.64 -0.08 -10.18; W -6.64 -0.09 10.18; W -1.21 0.93 -12.11; W 1.21 0.93 12.11; W -4.46 -2.07 -11.19; W 4.45 -2.07 11.19; W 1.96 0.93 -12.11; W -1.96 0.93 12.11; W 0.37 -4.08 -12.11; W -0.37 -4.08 12.11; W -4.38 0.93 -12.11; W 4.38 0.93 12.11; W 5.13 0.93 -12.11; W -5.13 0.93 12.11; W 0.00 -1.11 -13.34; W -3.17 -1.11 -13.34; W 3.17 -1.11 -13.34; W -1.58 3.90 -13.34; W 1.59 3.90 -13.34"}, "run_times": ["relaxations with the learned potential PET-MAD, which propose the guest's sites, 3 runs (128 to 130 atoms): 84 to 135 s each on 16 vCPUs (AMD EPYC, Intel Xeon).", "r²SCAN relaxation, 15 runs (128 to 130 atoms): 111 to 590 s each on 8 vCPUs (AMD EPYC, AMD EPYC 9755, Intel Xeon).", "r²SCAN single point, with a search for lower electronic states, in the DFT code, 2 runs (128 to 130 atoms): 31 to 36 s each on one H200.", "r²SCAN single point, with a search for lower electronic states, in the DFT code, 6 runs (128 to 130 atoms): 344 to 906 s each on 16 vCPUs (AMD EPYC, Intel Xeon, Intel Xeon 6975P-C).", "PBEsol stresses of the perfect crystal, for its lattice, in the DFT code (1 atoms): 4 s on 16 vCPUs (AMD EPYC).", "PBEsol single point, with a search for lower electronic states, in the DFT code (128 atoms): 132 s on 16 vCPUs (Intel Xeon).", "PBEsol single point, with a search for lower electronic states, in the DFT code, 3 runs (128 to 130 atoms): 14 to 31 s each on one H200.", "RPBE stresses of the perfect crystal, for its lattice, in the DFT code (1 atoms): 5 s on 16 vCPUs (AMD EPYC).", "RPBE single point, with a search for lower electronic states, in the DFT code (128 atoms): 230 s on 16 vCPUs (Intel Xeon).", "RPBE single point, with a search for lower electronic states, in the DFT code, 3 runs (128 to 130 atoms): 12 to 31 s each on one H200.", "PBEsol single point, with a search for lower electronic states, in the DFT code, 2 runs (130 atoms): 20 to 27 s each on one H100.", "RPBE single point, with a search for lower electronic states, in the DFT code, 2 runs (130 atoms): 21 to 32 s each on one H100.", "r²SCAN single point, with a search for lower electronic states, in the DFT code (130 atoms): 66 s on one H100."]}